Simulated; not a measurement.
{"series": "Adsorption of the radicals CH3, NH2, OH and F on AlN(10-10), with one F on each top Al and one H on each top N", "what_changes": "the element", "about": "These values are gathered from the members' own records, and the series may have further members that aren't given here. A pair of members is compared in the methods that have both. The methods disagree on it if two put it in opposite orders, each by more than any stated margin, and it's otherwise too close to tell if one is within that margin. Signs are counted likewise. A percentage is null where the mean size is within the margin. Agreement between methods doesn't show that they're right.", "quantities": [{"quantity": "adsorption energy, in eV", "methods_and_checks": ["Plane-wave PAW DFT, with one adsorbate in a periodic slab's cell. A learned potential proposed the poses, r²SCAN+rVV10 relaxed the best, and the other functionals took its lowest structure, which they relaxed again on metals and left as it was elsewhere, so another form may be lower in them. Each value is for the lowest structure found in which the adsorbate stays whole, counted from the clean slab and the free adsorbate, and is negative for binding. A member that reacted in every start, or in effect in its lowest structure, is missing. Reactions weren't searched for and no barrier was calculated, so a member with no remark on a lower product may be only metastable too. Members can also differ in their cell, as each one's coverage shows, and unlike surfaces in their slab's thickness and in how fully they're ended."], "members": [{"member": "NH2", "note": "1.1 per nm²; hydrogen-bonded; its class is unchecked against measurements", "r²SCAN+rVV10": -0.58, "rev-vdW-DF2": -0.53, "RPBE-D3": -0.5, "HSE06-D3": -0.56, "ωB97M-V": -0.58}, {"member": "OH", "note": "1.1 per nm²; O bonded to the surface's Al at 1.81 Å, with 1 Al–N bond of the slab opened; its class is unchecked against measurements", "r²SCAN+rVV10": -0.87, "rev-vdW-DF2": -0.88, "RPBE-D3": -0.46, "HSE06-D3": -0.5, "ωB97M-V": -0.68}, {"member": "F", "note": "1.1 per nm²; F bonded to the surface's Al at 1.71 Å, with 1 Al–N bond of the slab opened; its class is unchecked against measurements", "r²SCAN+rVV10": -1.9, "rev-vdW-DF2": -1.95, "RPBE-D3": -1.52, "HSE06-D3": -1.43, "ωB97M-V": -1.59}], "agreement": {"margin": 0.05, "all methods": {"on_each_member's_sign": {"agree": 3, "disagree": 0}, "on_each_pair's_order": {"agree": 2, "disagree": 1}}, "rev-vdW-DF2 against r²SCAN+rVV10": {"on_each_member's_sign": {"agree": 3, "disagree": 0}, "on_each_pair's_order": {"agree": 3, "disagree": 0}, "mean_difference": -0.00333, "mean_absolute_difference_as_percent_of_the_mean_size": 3.3, "mean_absolute_difference_in_changes_between_members_as_percent_of_their_mean_size": 7.6}, "RPBE-D3 against r²SCAN+rVV10": {"on_each_member's_sign": {"agree": 3, "disagree": 0}, "on_each_pair's_order": {"agree": 2, "disagree": 0, "too_close_to_tell": 1}, "mean_difference": 0.29, "mean_absolute_difference_as_percent_of_the_mean_size": 26.0, "mean_absolute_difference_in_changes_between_members_as_percent_of_their_mean_size": 25.0}, "HSE06-D3 against r²SCAN+rVV10": {"on_each_member's_sign": {"agree": 3, "disagree": 0}, "on_each_pair's_order": {"agree": 2, "disagree": 1}, "mean_difference": 0.287, "mean_absolute_difference_as_percent_of_the_mean_size": 25.7, "mean_absolute_difference_in_changes_between_members_as_percent_of_their_mean_size": 34.1}, "ωB97M-V against r²SCAN+rVV10": {"on_each_member's_sign": {"agree": 3, "disagree": 0}, "on_each_pair's_order": {"agree": 3, "disagree": 0}, "mean_difference": 0.167, "mean_absolute_difference_as_percent_of_the_mean_size": 14.9, "mean_absolute_difference_in_changes_between_members_as_percent_of_their_mean_size": 23.5}}}]}